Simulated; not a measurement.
{"material": "R3m ZrCl₂(0001) on R-3 MgTiO₃(0001)", "family": "junctions of semiconductors and insulators", "design": {"substrate": "MgTiO3", "film": "ZrCl2", "fit": 1}, "method": "One abrupt interface between two stoichiometric slabs in vacuum, at 0 K, with the film strained to the substrate. Indices are on the axes of each space group's standard setting. Each crystal was relaxed beforehand in r²SCAN+rVV10 in VASP. The learned potential PET-MAD ranked its faces and endings, and with D3 chose the arrangement, and but for magnetic metals and some other magnets set the film's thinning and inner displacements and each slab's far face, which DFT holds as they are. r²SCAN+rVV10 in our DFT code (PAW, 480 eV, dipole correction) relaxed up to 6 Å on each side of the interface, and the same atoms of each slab alone, for up to three pairs of endings. The values are those of the pair with the highest work of separation less the cost of its two cuts, which is the potential's less what the bare slabs gain in DFT. Band edges are those of the unstrained bulk crystals in HSE06, plus any spin–orbit shift from r²SCAN in VASP, lined up by the atoms' potentials in each slab's middle, and followed to the interface along any field there.", "check_against_measurements": {"summary": "The valence offsets were compared with published measurements on 103 pairs, whatever face was measured, and the conduction offsets on 40, many of them derived from measured gaps. They were 0.91 and 0.93 eV off (root mean square). Half of the valence offsets were within 0.38 eV, but 19 missed by over 1 eV, and the worst by 3.9 eV. Sorted afterwards, those with a face that is said to be made neutral by a partly filled plane, or with a warning of a field, did no better than predicting no change, and those with a gap of over 6 eV were about 1.2 eV off. The work and the dipole are unchecked. About a fifth of the library was added after this comparison: most of its magnets, ordered alloys and semimetals, every crystal of over 24 atoms, and those with Pr, Nd or a noble gas.", "properties": {"valence offset": {"bar": "missed, with a mean error in a change of 0.92 eV, against a bar of 0.35 and 1.76 for predicting no change", "least_change_taken_as_resolved": "0.95 eV"}, "conduction offset": {"bar": "missed, with a mean error in a change of 0.70 eV, against a bar of 0.35 and 1.42 for predicting no change", "least_change_taken_as_resolved": "0.95 eV"}}}, "known_limit": "Our DFT code often warns that a k-mesh, which is shifted off Γ, lacks the crystal's symmetry. For 107 bulk crystals with that warning, the HSE06 gaps were within 0.1 eV of VASP's. Its effect on the slabs is untested.", "warnings": ["Nothing tests how far the two crystals would react in time, or whether this interface could be grown. Other faces, endings or oxygen contents can give very different values."], "substrate": {"formula": "MgTiO3", "space_group": "R-3", "lattice_lengths_A": [5.045, 5.045, 13.805], "face": "(0001)", "cells_in_the_ending": 1, "outer_planes_before_relaxing": "Mg, O₃ at 0.9 Å, Ti at 1.7 Å, Ti at 2.3 Å", "on_the_relaxed_bare_face": "each element's outermost atom lies at a depth of 0.0 Å for Mg, 0.3 Å for O and 1.1 Å for Ti", "hse06_gap_eV": 5.27, "r2scan_rvv10_gap_without_spin_orbit_coupling_eV": 4.02, "spin_orbit_coupling_included": false, "bare_ionisation_energy_eV": 6.84, "bare_electron_affinity_eV": 1.57}, "film": {"formula": "ZrCl2", "space_group": "R3m", "lattice_lengths_A": [3.389, 3.389, 19.423], "face": "(0001)", "cells_in_the_ending": 1, "outer_planes_before_relaxing": "Cl, Zr at 1.7 Å", "on_the_relaxed_bare_face": "each element's outermost atom lies at a depth of 0.0 Å for Cl and 1.8 Å for Zr", "note": "The lattice lengths are the unstrained crystal's, and the bare levels the strained film's.", "hse06_gap_eV": 1.37, "r2scan_rvv10_gap_without_spin_orbit_coupling_eV": 1.02, "spin_orbit_coupling_included": true, "bare_ionisation_energy_eV": 4.26, "bare_electron_affinity_eV": 2.89}, "fit": "7 cells of ZrCl₂(0001) on 3 of MgTiO₃(0001), with [1-540] along [10-10], in 66.1 Å² and 204 atoms; the film is strained by −2.5% and −2.5% in the plane and +1.6% along its normal", "values": {"valence_offset_eV": 2.21, "conduction_offset_eV": -1.69, "work_of_separation_J_per_m2": 0.36, "shortest_distance_across_A": 2.73, "interface_dipole_eV": -0.37, "alignment": "straddling (type I), with the lower conduction edge in ZrCl₂ and the higher valence edge in ZrCl₂"}, "standard_errors": {}, "definitions": {"valence_offset_eV": "The film's valence edge less the substrate's.", "conduction_offset_eV": "The film's conduction edge less the substrate's.", "work_of_separation_J_per_m2": "The energy to part the interface into two relaxed slabs, with the film still strained.", "shortest_distance_across_A": "The shortest distance between an atom of the substrate and one of the film.", "interface_dipole_eV": "How far joining raises the film's levels against the substrate's, from where a common vacuum level puts them."}, "search": ["the learned potential PET-MAD, with D3's dispersion, relaxed 32 placings, and has a work of separation of 0.38 J/m² for this one", "MgTiO₃ ends, before relaxing and in one cell of its face, in Mg, O₃ at 0.9 Å, Ti at 1.7 Å, Ti at 2.3 Å", "ZrCl₂ ends, before relaxing and in one cell of its face, in Cl, Zr at 1.7 Å"], "other_endings": [], "bonding": "shortest distance across 2.73 Å (Cl–Mg, the film's atom first); contacts within 1.17 times their covalent radii and 0.7 Å of both atoms' shortest: Cl–Mg 1.5 per nm² at 2.73 Å", "structure": {"cell_A": [[0.0, 8.738, 0.0], [-7.567, -4.369, 0.0], [0.0, 0.0, 56.0]], "symbols": "Mg O O O Ti Ti O O O Mg Mg O O O Ti Ti O O O Mg Mg O O O Ti Ti O O O Mg Mg O O O Ti Ti O O O Mg Mg O O O Ti Ti O O O Mg Mg O O O Ti Ti O O O Mg Mg O O O Ti Ti O O O Mg Mg O O O Ti Ti O O O Mg Mg O O O Ti Ti O O O Mg Mg O O O Ti Ti O O O Mg Mg O O O Ti Ti O O O Mg Mg O O O Ti Ti O O O Mg Cl Zr Cl Cl Zr Cl Cl Zr Cl Cl Zr Cl Cl Zr Cl Cl Zr Cl Cl Zr Cl Cl Zr Cl Cl Zr Cl Cl Zr Cl Cl Zr Cl Cl Zr Cl Cl Zr Cl Cl Zr Cl Cl Zr Cl Cl Zr Cl Cl Zr Cl Cl Zr Cl Cl Zr Cl Cl Zr Cl Cl Zr Cl Cl Zr Cl Cl Zr Cl Cl Zr Cl Cl Zr Cl Cl Zr Cl Cl Zr Cl Cl Zr Cl", "substrate_atoms": 120, "positions_from_the_learned_potential_A": [[-5.05, -0.0, 6.74], [-3.41, 2.73, 7.07], [-0.98, 1.59, 7.07], [-3.18, 0.05, 7.07], [-5.05, 2.91, 7.9], [-2.53, 1.46, 8.4], [-4.2, 1.59, 9.27], [-6.61, 2.84, 9.27], [-4.32, 4.31, 9.27], [-2.52, 4.37, 10.22], [-5.04, 2.91, 10.76], [-0.84, 1.29, 11.69], [-3.51, 0.08, 11.69], [-3.22, 2.99, 11.69], [-2.52, 1.46, 12.49], [-2.52, 4.37, 13.1], [-1.68, 0.17, 13.9], [-4.06, 1.37, 13.9], [-1.83, 2.83, 13.9], [-5.04, 2.91, 14.8], [-2.52, 1.46, 15.39], [-5.89, 4.2, 16.29], [-3.51, 3.0, 16.29], [-5.74, 1.54, 16.29], [-5.04, 0.0, 17.09], [-5.04, 2.91, 17.7], [-6.73, 3.08, 18.5], [-4.06, 4.28, 18.5], [-4.35, 1.37, 18.5], [-2.52, 1.46, 19.43], [-5.04, 0.0, 19.98], [-3.37, 2.76, 20.91], [-0.96, 1.54, 20.92], [-3.23, 0.06, 20.91], [-5.04, 2.91, 21.79], [-2.53, 1.46, 22.28], [-4.18, 1.61, 23.1], [-6.61, 2.82, 23.09], [-4.35, 4.31, 23.09], [-2.5, 4.37, 23.55], [-0.0, -0.0, 6.74], [-5.94, -1.64, 7.07], [-3.5, 5.96, 7.07], [-5.71, 4.42, 7.07], [-0.0, 2.91, 7.9], [-5.05, -2.91, 8.4], [-6.72, -2.78, 9.27], [-1.57, 2.84, 9.27], [-6.85, -0.06, 9.27], [-5.05, 0.0, 10.22], [-0.0, 2.91, 10.76], [-3.36, 5.66, 11.69], [-6.03, 4.45, 11.69], [-5.74, -1.37, 11.69], [-5.04, 5.82, 12.49], [-5.04, -0.0, 13.1], [-4.2, 4.53, 13.9], [-6.58, -3.0, 13.9], [-4.35, -1.54, 13.9], [-0.0, 2.91, 14.8], [-5.04, 5.82, 15.39], [-0.84, 4.2, 16.29], [-6.03, -1.37, 16.29], [-0.7, 1.54, 16.29], [-7.57, 4.37, 17.09], [-0.0, 2.91, 17.7], [-1.68, 3.08, 18.5], [-6.58, -0.08, 18.5], [-6.87, -2.99, 18.5], [-5.04, -2.91, 19.42], [-7.56, 4.37, 19.98], [-5.89, -1.6, 20.92], [-3.48, 5.91, 20.9], [-5.75, 4.43, 20.9], [-7.56, -1.45, 21.8], [-5.03, 5.81, 22.27], [-6.66, -2.73, 23.11], [-1.56, 2.77, 23.12], [-6.91, -0.03, 23.12], [-5.05, -0.03, 23.52], [-2.53, 4.37, 6.74], [-0.89, 7.1, 7.07], [-6.02, 1.59, 7.07], [-0.66, 4.42, 7.07], [-2.53, -1.46, 7.9], [-0.0, 5.82, 8.4], [-1.67, 5.96, 9.27], [-4.09, -1.53, 9.27], [-1.8, -0.06, 9.27], [-0.0, 0.0, 10.22], [-2.52, -1.46, 10.76], [-5.89, 1.29, 11.69], [-0.98, 4.45, 11.69], [-0.7, 7.36, 11.69], [-7.57, 1.46, 12.49], [-0.0, 8.74, 13.1], [-6.73, 0.17, 13.9], [-1.54, 5.74, 13.9], [-6.87, 2.83, 13.9], [-2.52, 7.28, 14.8], [-7.57, 1.46, 15.39], [-3.36, -0.17, 16.29], [-0.98, 7.37, 16.29], [-3.22, 5.91, 16.29], [-2.52, 4.37, 17.09], [-2.52, 7.28, 17.7], [-4.2, -1.29, 18.5], [-1.54, -0.08, 18.5], [-1.83, 5.74, 18.5], [-0.0, 5.83, 19.42], [-2.52, 4.37, 19.98], [-0.86, 7.14, 20.91], [-6.01, 1.54, 20.91], [-0.71, 4.43, 20.92], [-2.52, 7.28, 21.8], [-7.56, 1.47, 22.28], [-1.62, 6.01, 23.12], [-4.06, -1.6, 23.12], [-1.86, -0.04, 23.12], [-0.01, 0.03, 23.54], [-6.51, 2.45, 49.26], [-4.71, 3.07, 47.51], [-6.52, 2.45, 45.76], [-4.72, 3.07, 42.75], [-6.16, 4.32, 41.0], [-0.39, 8.06, 39.25], [-6.16, 4.32, 36.17], [-6.52, 2.45, 34.43], [-6.16, 4.32, 32.68], [-6.54, 2.44, 29.68], [-4.73, 3.07, 27.93], [-6.53, 2.44, 26.18], [-5.43, -0.67, 49.26], [-3.63, -0.05, 47.51], [-5.43, -0.67, 45.76], [-3.64, -0.05, 42.75], [-5.08, 1.2, 41.0], [-6.88, 0.57, 39.25], [-5.08, 1.2, 36.17], [-5.44, -0.67, 34.43], [-5.08, 1.2, 32.68], [-5.46, -0.68, 29.68], [-3.65, -0.05, 27.93], [-5.45, -0.67, 26.14], [-3.27, 1.83, 49.26], [-1.47, 2.45, 47.51], [-3.27, 1.83, 45.76], [-1.47, 2.45, 42.75], [-2.92, 3.7, 41.0], [-4.72, 3.07, 39.25], [-2.92, 3.7, 36.17], [-3.28, 1.82, 34.43], [-2.92, 3.7, 32.68], [-3.29, 1.82, 29.68], [-1.49, 2.44, 27.92], [-3.29, 1.82, 26.17], [-4.35, 4.95, 49.26], [-2.55, 5.57, 47.51], [-4.35, 4.95, 45.76], [-2.55, 5.57, 42.75], [-4.0, -1.92, 41.0], [-5.8, -2.55, 39.25], [-4.0, -1.92, 36.17], [-4.36, 4.94, 34.43], [-4.0, -1.92, 32.68], [-4.37, 4.94, 29.68], [-2.57, 5.56, 27.93], [-4.37, 4.94, 26.17], [-2.19, 7.44, 49.26], [-0.39, 8.07, 47.51], [-2.19, 7.44, 45.76], [-0.39, 8.06, 42.75], [-1.83, 0.57, 41.0], [-3.64, -0.05, 39.25], [-1.83, 0.58, 36.17], [-2.19, 7.44, 34.43], [-1.83, 0.57, 32.68], [-2.21, 7.44, 29.68], [-0.41, 8.06, 27.93], [-2.21, 7.43, 26.17], [-0.03, 1.2, 49.26], [-5.8, -2.54, 47.51], [-0.03, 1.2, 45.76], [-5.8, -2.55, 42.75], [-7.24, -1.3, 41.0], [-1.47, 2.45, 39.25], [-7.24, -1.3, 36.17], [-0.03, 1.2, 34.43], [-7.24, -1.3, 32.68], [-0.05, 1.2, 29.68], [-5.82, -2.55, 27.92], [-0.06, 1.18, 26.15], [-1.11, 4.32, 49.26], [-6.88, 0.58, 47.51], [-1.11, 4.32, 45.76], [-6.88, 0.58, 42.75], [-0.75, 6.19, 41.0], [-2.56, 5.57, 39.25], [-0.75, 6.19, 36.17], [-1.11, 4.32, 34.43], [-0.75, 6.19, 32.68], [-1.13, 4.31, 29.68], [-6.9, 0.57, 27.92], [-1.15, 4.31, 26.15]], "relaxed_positions_A": [[-5.05, -0.0, 6.74], [-3.41, 2.73, 7.07], [-0.98, 1.59, 7.07], [-3.18, 0.05, 7.07], [-5.05, 2.91, 7.9], [-2.53, 1.46, 8.4], [-4.2, 1.59, 9.27], [-6.61, 2.84, 9.27], [-4.32, 4.31, 9.27], [-2.52, 4.37, 10.22], [-5.04, 2.91, 10.76], [-0.84, 1.29, 11.69], [-3.51, 0.08, 11.69], [-3.22, 2.99, 11.69], [-2.52, 1.46, 12.49], [-2.52, 4.37, 13.1], [-1.68, 0.17, 13.9], [-4.06, 1.37, 13.9], [-1.83, 2.83, 13.9], [-5.04, 2.91, 14.8], [-2.52, 1.46, 15.39], [-5.89, 4.2, 16.29], [-3.51, 3.0, 16.29], [-5.74, 1.54, 16.29], [-5.04, 0.0, 17.09], [-5.04, 2.91, 17.7], [-6.73, 3.08, 18.5], [-4.06, 4.28, 18.5], [-4.35, 1.37, 18.5], [-2.52, 1.46, 19.42], [-5.04, 0.0, 19.98], [-3.37, 2.77, 20.92], [-0.95, 1.53, 20.93], [-3.23, 0.06, 20.92], [-5.05, 2.91, 21.79], [-2.53, 1.46, 22.29], [-4.18, 1.61, 23.11], [-6.6, 2.81, 23.1], [-4.36, 4.31, 23.1], [-2.5, 4.37, 23.46], [-0.0, -0.0, 6.74], [-5.94, -1.64, 7.07], [-3.5, 5.96, 7.07], [-5.71, 4.42, 7.07], [-0.0, 2.91, 7.9], [-5.05, -2.91, 8.4], [-6.72, -2.78, 9.27], [-1.57, 2.84, 9.27], [-6.85, -0.06, 9.27], [-5.05, 0.0, 10.22], [-0.0, 2.91, 10.76], [-3.36, 5.66, 11.69], [-6.03, 4.45, 11.69], [-5.74, -1.37, 11.69], [-5.04, 5.82, 12.49], [-5.04, 0.0, 13.1], [-4.2, 4.53, 13.9], [-6.58, -3.0, 13.9], [-4.35, -1.54, 13.9], [0.0, 2.91, 14.8], [-5.04, 5.82, 15.39], [-0.84, 4.2, 16.29], [-6.03, -1.37, 16.29], [-0.7, 1.54, 16.29], [-7.57, 4.37, 17.09], [0.0, 2.91, 17.7], [-1.68, 3.08, 18.5], [-6.58, -0.08, 18.5], [-6.87, -2.99, 18.5], [-5.04, -2.91, 19.42], [-7.57, 4.37, 19.98], [-5.9, -1.59, 20.92], [-3.47, 5.91, 20.92], [-5.76, 4.43, 20.92], [-7.56, -1.45, 21.81], [-5.03, 5.82, 22.28], [-6.66, -2.72, 23.12], [-1.56, 2.77, 23.14], [-6.91, -0.04, 23.13], [-5.05, -0.03, 23.5], [-2.53, 4.37, 6.74], [-0.89, 7.1, 7.07], [-6.02, 1.59, 7.07], [-0.66, 4.42, 7.07], [-2.53, -1.46, 7.9], [-0.0, 5.82, 8.4], [-1.67, 5.96, 9.27], [-4.09, -1.53, 9.27], [-1.8, -0.06, 9.27], [-0.0, 0.0, 10.22], [-2.52, -1.46, 10.76], [-5.89, 1.29, 11.69], [-0.98, 4.45, 11.69], [-0.7, 7.36, 11.69], [-7.57, 1.46, 12.49], [0.0, 8.74, 13.1], [-6.73, 0.17, 13.9], [-1.54, 5.74, 13.9], [-6.87, 2.83, 13.9], [-2.52, 7.28, 14.8], [-7.57, 1.46, 15.39], [-3.36, -0.17, 16.29], [-0.98, 7.37, 16.29], [-3.22, 5.91, 16.29], [-2.52, 4.37, 17.09], [-2.52, 7.28, 17.7], [-4.2, -1.29, 18.5], [-1.54, -0.08, 18.5], [-1.83, 5.74, 18.5], [-0.0, 5.83, 19.42], [-2.52, 4.37, 19.97], [-0.85, 7.14, 20.92], [-6.01, 1.54, 20.91], [-0.72, 4.43, 20.93], [-2.52, 7.28, 21.8], [-7.56, 1.46, 22.28], [-1.62, 6.01, 23.13], [-4.07, -1.6, 23.12], [-1.87, -0.04, 23.13], [-0.01, 0.03, 23.45], [-6.52, 2.45, 49.27], [-4.72, 3.07, 47.52], [-6.52, 2.45, 45.77], [-4.72, 3.07, 42.76], [-6.16, 4.32, 41.01], [-0.4, 8.06, 39.26], [-6.16, 4.32, 36.18], [-6.52, 2.44, 34.44], [-6.16, 4.32, 32.69], [-6.54, 2.43, 29.63], [-4.74, 3.06, 27.89], [-6.53, 2.43, 26.15], [-5.44, -0.67, 49.27], [-3.64, -0.05, 47.52], [-5.44, -0.67, 45.77], [-3.64, -0.05, 42.76], [-5.08, 1.2, 41.01], [-6.88, 0.57, 39.26], [-5.08, 1.2, 36.18], [-5.44, -0.68, 34.44], [-5.08, 1.2, 32.69], [-5.46, -0.69, 29.62], [-3.65, -0.06, 27.88], [-5.46, -0.68, 26.11], [-3.28, 1.82, 49.27], [-1.48, 2.45, 47.52], [-3.28, 1.82, 45.77], [-1.48, 2.44, 42.76], [-2.92, 3.69, 41.01], [-4.72, 3.07, 39.26], [-2.92, 3.69, 36.18], [-3.28, 1.82, 34.44], [-2.92, 3.69, 32.69], [-3.3, 1.81, 29.63], [-1.5, 2.43, 27.88], [-3.29, 1.81, 26.14], [-4.36, 4.94, 49.27], [-2.56, 5.57, 47.52], [-4.36, 4.94, 45.77], [-2.56, 5.57, 42.76], [-4.0, -1.92, 41.01], [-5.8, -2.55, 39.26], [-4.0, -1.92, 36.18], [-4.36, 4.94, 34.44], [-4.0, -1.92, 32.69], [-4.38, 4.93, 29.63], [-2.58, 5.55, 27.88], [-4.38, 4.93, 26.14], [-2.2, 7.44, 49.27], [-0.4, 8.06, 47.52], [-2.2, 7.44, 45.77], [-0.4, 8.06, 42.76], [-1.84, 0.57, 41.01], [-3.64, -0.05, 39.26], [-1.84, 0.57, 36.18], [-2.2, 7.44, 34.44], [-1.84, 0.57, 32.69], [-2.22, 7.42, 29.64], [-0.42, 8.04, 27.89], [-2.22, 7.42, 26.14], [-0.03, 1.2, 49.27], [-5.8, -2.55, 47.52], [-0.04, 1.2, 45.77], [-5.8, -2.55, 42.76], [-7.25, -1.3, 41.01], [-1.48, 2.44, 39.26], [-7.24, -1.3, 36.18], [-0.04, 1.2, 34.44], [-7.25, -1.3, 32.69], [-0.05, 1.18, 29.63], [-5.82, -2.57, 27.88], [-0.06, 1.17, 26.12], [-1.11, 4.32, 49.27], [-6.88, 0.57, 47.52], [-1.12, 4.32, 45.77], [-6.88, 0.57, 42.76], [-0.76, 6.19, 41.01], [-2.56, 5.56, 39.26], [-0.76, 6.19, 36.18], [-1.12, 4.32, 34.44], [-0.76, 6.19, 32.69], [-1.13, 4.3, 29.63], [-6.9, 0.56, 27.88], [-1.14, 4.3, 26.12]], "largest_force_eV_per_A": 0.052}, "run_times": ["structure search with the learned potential PET-MAD and D3 (204 atoms): 377 s on 16 vCPUs (AMD EPYC).", "r²SCAN+rVV10 potentials and edges of a bulk crystal in our DFT code, 2 runs (3 to 10 atoms): 5 s each on 16 vCPUs (AMD EPYC).", "HSE06 band edges of a bulk crystal in our DFT code, 2 runs (3 to 10 atoms): 7 to 15 s each on 16 vCPUs (AMD EPYC, Intel Xeon).", "r²SCAN+rVV10 relaxation of a slab in our DFT code, 3 runs (84 to 204 atoms): 45 to 1,348 s each on 16 vCPUs (Intel Xeon).", "r²SCAN+rVV10 single point of a slab in our DFT code (204 atoms): 286 s on 60 vCPUs (Intel Xeon).", "r²SCAN+rVV10 single point of a slab in our DFT code, 2 runs (84 to 120 atoms): 138 to 324 s each on 16 vCPUs (Intel Xeon)."]}